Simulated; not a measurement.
{"formula": "Mg3VN3", "space_group": "Cmcm", "property": "Bader charges", "method": {"name": "r²SCAN, with Bader's analysis of the density", "program": "our DFT code", "known_error": "In our tests on over 100 crystals, our DFT code's and VASP's mean charges of an element differed by 0.01 e in the median, and by about 0.3 e at most, in perchlorates, where our DFT code's match a calculation with all the electrons."}, "notes": ["Sites are numbered by element in the order of the structure's list, and are given only where an element's atoms differ by 0.05 e or more.", "A Bader charge is not an oxidation state: in a salt it's usually smaller, and in an alloy it also counts how the atoms share the space.", "Our own script averages the atoms' charges, and gives any maximum of the density on a bond between two like atoms of a non-metal or metalloid to those atoms."], "structure": {"cell": {"a": 7.757, "b": 9.707, "c": 4.42}, "sites": [["Mg", "4c", 0, 0.1061, 0.25], ["Mg", "8g", 0.221, 0.3917, 0.25], ["V", "4c", 0, 0.6941, 0.25], ["N", "4c", 0, 0.8801, 0.25], ["N", "8g", 0.2072, 0.6144, 0.25]], "relaxed_in": "r²SCAN", "starting_structure": "a guess, made by putting other elements into another crystal's structure, and relaxing or resizing it with learned potentials"}, "values": {"mean_charges_e": {"Mg": 1.69, "V": 0.98, "N": -2.02}, "charges_of_unlike_sites_e": {"N1": -2.05, "N2": -2.0}, "mean_basin_volumes_Å3": {"Mg": 5.3, "V": 15.4, "N": 17.3}}, "ground_state": {"method": "r²SCAN", "program": "our DFT code", "energy_above_hull_meV_per_atom": 43, "magnetic_order": "none"}, "notes_on_the_results": {"notes": ["The remaining notes are on the crystal's structure and ground state.", "At its size, the gap in r²SCAN is typically 20 to 40% too narrow, by our tests, and can be under half the real one."]}, "run_times": {"this_property": ["Our DFT code, r²SCAN single point with Bader charges (14 atoms, 224 k-points): 19 s on 4 vCPUs (AMD EPYC)."]}}